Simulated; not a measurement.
{"property": "cleavage with guests", "host": "Ru", "host_structure": "hcp", "plane": "(0 0 0 1)", "guest": "Zr on Ru sites", "coverage": "3.95 per nm², which is 1 in 4 of the plane's own cells", "series": ["The cleavage of hcp Ru on (0 0 0 1), with guests on Ru sites, 1 in 4 cells", "The cleavage of hcp Ru on (0 0 0 1), with Zr on Ru sites"], "definition": "The guests lie in an ordered sheet at the cut. The work of separation is the energy to part the crystal at a cut, per unit area, and so is the sum of the two new faces' energies. The rigid one moves the two sides apart with no atom relaxed, and the traction is its slope with the opening. The relaxed work's change for each guest is the guest's energy on the new face less that in the crystal, which is the segregation energy in Rice and Wang's theory of embrittlement. A negative one weakens the crystal. The number of guests is fixed, as in a fast fracture, and every cell is neutral. The relaxed work takes them from their lowest form in the crystal to their lowest on a face, and the rigid one parts the crystal as it has relaxed around them. The rigid values are those of one cut. The cut one layer further along, or one that leaves the guests on the other half, can be weaker. Other defects of the same atoms in the crystal, such as an interstitial guest beside a vacancy, weren't searched, and may be lower. The z axis is the plane's normal, so a slab's upper face is (0 0 0 1).", "method": "r²SCAN in VASP 6.6.1 (a patched build), on 32 sites that are 17.0 Å thick, in a cell of 5.41 × 5.41 Å at 60°, with about 12.5 Å of vacuum once they're apart. The learned potential PET-MAD ranked the plane's cuts, of which r²SCAN's lowest was taken, and searched the clean faces for a reconstruction in this cell. It then relaxed the guest from the faces' outermost Ru sites, and from each sort of Ru site in the crystal, in 22 relaxations. r²SCAN relaxed the lowest forms, and every value and structure here is DFT's. In the crystal the plane's lattice and the cell's lean were held, and its height relaxed on the coarser mesh, so the traction at no opening isn't quite zero. Moments were tried with the guest in the crystal and on a face. In the guest's relaxations, the host's own atoms were given moments only on a face whose clean form has some. Proposed forms in which a layer peels off, or a whole dense plane of a clean face slides onto other sites, were left out, since in a metastable crystal they begin another phase. The slab's middle, with 8 of its atoms, was held as in the crystal. The rest was relaxed on 25 k-points, and the energy is on 75 k-points, with Methfessel–Paxton smearing of 0.16 eV and, where its faces differ, a dipole correction. A relaxation had that only if the slab has a gap and its two vacuum levels differ by over 1 eV. The closed cell has the same points in the plane, and its cut was opened by lengthening its third vector, with fewer points along that as it opens, which can move the curve's tail by up to 3% of the work. All values are from plane waves to 600 eV and the PAW datasets Ru_sv_GW and Zr_sv_GW. Stresses were corrected for the basis's Pulay stress. Moments, parallel on each face, were tried on any d elements among the atoms that lose bonds. A magnetic state is given if it's over 4 meV lower, so where moments are just setting in, a traction can be too high by a few per cent of the peak. PBEsol, RPBE and r²SCAN+rVV10 repeated the key energies, and the traction at r²SCAN's peak, as single points on its structures, strained to their own lattices, but for r²SCAN+rVV10, which is on r²SCAN's. The other functionals had the starting moments of r²SCAN's magnetic states, and tried no others. Bader's charges are from critic2. Neighbours are listed out to 3.22 Å, or to 1.22 times the nearest one's distance if that is more, and gaps are those on the k-mesh. There is no spin–orbit coupling, zero-point motion or temperature.", "known_errors": "On the cases calculated so far, the main method missed its check against published measurements, most of them taken from abstracts or at second hand: against solutes' measured enthalpies of segregation to elements' surfaces, the sign was right in 63 of 69. The size was off by 85% (0.33 eV) at the median of 30, and typically 1.7 times the measured one, and the order was right in 87% of the pairs whose measurements differ by over 30%. In a few tests, a finer k-mesh, a thicker slab or single points in a second code, our DFT code, moved a guest's change in the relaxed work by about 0.01 eV, or under 1% of its cell's work. A harder search of 9 random cases moved none by over 0.01 eV. Those forms are included, but a face, or a guest on a site, may have a lower one too. The changes in the rigid work and the traction depend far more on the guest's form, and on how it lies to the cut: with N in AlN, two equally low forms give the first as 0.0 and −1.0 eV. ", "change_in_the_relaxed_work_eV_per_guest": {"r2SCAN": -0.97, "PBEsol": -1.07, "RPBE": -0.84, "r2SCAN+rVV10": -1.03}, "agreement_on_that_change": "The methods agree on the sign. They span 0.23 eV, or 24% of their mean size.", "change_in_the_relaxed_work_percent": {"r2SCAN": -10.7, "PBEsol": -11.2, "RPBE": -10.7, "r2SCAN+rVV10": -10.0}, "change_in_the_rigid_work_eV_per_guest": {"r2SCAN": -0.7, "PBEsol": -0.75, "RPBE": -0.59, "r2SCAN+rVV10": -0.76}, "change_in_the_peak_traction_percent": {"r2SCAN": -10.6, "PBEsol": -10.3, "RPBE": -10.5, "r2SCAN+rVV10": -10.3}, "agreement_on_the_traction's_change": "The methods agree on the sign. They span 0.3 percentage points, or 3% of their mean size.", "relaxed_work_of_separation_J_per_m2": {"with_guests": {"r2SCAN": 5.12, "PBEsol": 5.44, "RPBE": 4.35, "r2SCAN+rVV10": 5.88}, "clean": {"r2SCAN": 5.74, "PBEsol": 6.12, "RPBE": 4.87, "r2SCAN+rVV10": 6.53}}, "peak_traction_GPa": {"with_guests": {"r2SCAN": 35.4, "PBEsol": 37.7, "RPBE": 31.2, "r2SCAN+rVV10": 37.7}, "clean": {"r2SCAN": 39.6, "PBEsol": 42.1, "RPBE": 34.9, "r2SCAN+rVV10": 42.0}}, "cut": {"bonds_broken_in_the_cell": "12 Ru–Ru of 2.64 Å", "outermost_atoms": "4 Ru on both faces", "gap_between_its_atomic_planes_ang": 2.13}, "perfect_crystal_r2SCAN": {"space_group": "P6_3/mmc (194)", "conventional_cell_to_which_the_indices_refer": {"a_ang": 2.704, "c_ang": 4.26, "gamma": 120.0}, "atoms": [{"element": "Ru", "neighbours_ang": "6 Ru at 2.641, 6 Ru at 2.704", "bader_charge_e": 0.0}]}, "guest_in_the_crystal_r2SCAN": {"distance_from_the_cut's_middle_ang": 1.13, "neighbours_ang": "6 Ru at 2.704, 6 Ru at 2.757", "bader_charge_e": 1.57, "expansion_along_the_normal_on_the_coarser_mesh_ang": 0.13, "that_on_the_finer_mesh_estimated_from_its_remaining_stress_ang": 0.18, "starts_on_the_coarser_mesh": [{"start": "one of the search's", "ended": "as the one given"}], "structure": {"cell_ang": [[5.408, 0.0, 0.0], [2.704, 4.684, 0.0], [0.0, 0.0, 17.171]], "atoms_ang": ["Ru -1.352 -0.813 1.177", "Ru -1.352 0.781 3.240", "Ru -1.352 -0.780 5.389", "Ru -1.352 0.781 7.512", "Ru -1.352 -0.780 9.636", "Ru -1.352 0.781 11.785", "Ru -1.352 -0.813 13.848", "Ru 0.028 1.578 1.177", "Ru -0.020 3.134 3.277", "Ru -0.001 1.561 5.389", "Ru -0.003 3.124 7.512", "Ru -0.001 1.561 9.636", "Ru -0.020 3.134 11.748", "Ru 0.028 1.578 13.848", "Ru -0.005 3.126 16.098", "Ru 1.352 -0.781 1.055", "Ru 1.352 0.758 3.277", "Ru 1.352 -0.781 5.386", "Ru 1.352 0.777 7.512", "Ru 1.352 -0.781 9.639", "Ru 1.352 0.758 11.748", "Ru 1.352 -0.781 13.970", "Ru 1.352 0.774 16.098", "Ru 2.676 1.578 1.177", "Ru 2.724 3.134 3.277", "Ru 2.705 1.561 5.389", "Ru 2.707 3.124 7.512", "Ru 2.705 1.561 9.636", "Ru 2.724 3.134 11.748", "Ru 2.676 1.578 13.848", "Ru 2.710 3.126 16.098", "Zr -1.352 0.781 16.098"]}}, "guest_on_a_face_r2SCAN": {"face": "upper", "height_over_the_host's_outermost_atom_ang": 0.4, "neighbours_ang": "6 Ru at 2.734, 3 Ru at 2.930", "bader_charge_e": 1.48, "work_function_eV": {"upper_face": 4.38, "lower_face": 4.98}, "starts_on_the_coarser_mesh": [{"start": "one of the search's", "ended": "as the one given"}], "structure": {"cell_ang": [[5.408, 0.0, 0.0], [2.704, 4.684, 0.0], [0.0, 0.0, 27.4]], "atoms_ang": ["Ru -1.351 -0.789 6.332", "Ru -1.351 0.780 8.385", "Ru -1.351 -0.783 10.515", "Ru -1.351 0.780 12.641", "Ru -1.351 -0.781 14.771", "Ru -1.351 0.780 16.909", "Ru -1.351 -0.765 19.008", "Ru 0.008 1.565 6.332", "Ru 0.000 3.122 8.373", "Ru 0.002 1.562 10.515", "Ru 0.001 3.122 12.641", "Ru 0.001 1.561 14.771", "Ru -0.009 3.128 16.882", "Ru -0.013 1.553 19.008", "Ru -0.004 3.125 21.095", "Ru 1.353 -0.781 6.343", "Ru 1.353 0.780 8.373", "Ru 1.353 -0.781 10.521", "Ru 1.353 0.780 12.641", "Ru 1.353 -0.781 14.771", "Ru 1.353 0.769 16.882", "Ru 1.353 -0.781 19.057", "Ru 1.353 0.775 21.095", "Ru 2.698 1.565 6.332", "Ru 2.705 3.122 8.373", "Ru 2.703 1.562 10.515", "Ru 2.705 3.122 12.641", "Ru 2.705 1.561 14.771", "Ru 2.715 3.128 16.882", "Ru 2.719 1.553 19.008", "Ru 2.710 3.125 21.095", "Zr -1.351 0.780 21.497"]}}, "clean_slab_r2SCAN": {"work_function_eV": 4.99, "largest_move_from_the_crystal's_sites_ang": 0.09}, "rigid_opening_with_guests_r2SCAN": {"columns": ["opening_ang", "energy_J_per_m2", "traction_GPa"], "rows": ["0 | 0.0 | -0.62", "0.25 | 0.406 | 27.9", "0.45 | 1.043 | 34.6", "0.57 | 1.462 | 35.4", "0.65 | 1.744 | 35.2", "0.9 | 2.584 | 31.7", "1.4 | 3.895 | 20.8", "2.2 | 4.963 | 7.66", "apart | 5.475 | –"]}, "rigid_opening_clean_r2SCAN": {"columns": ["opening_ang", "energy_J_per_m2", "traction_GPa"], "rows": ["0 | 0.0 | 0.15", "0.25 | 0.514 | 33.9", "0.45 | 1.261 | 39.5", "0.5 | 1.456 | 39.6", "0.65 | 2.04 | 38.6", "0.9 | 2.95 | 34.0", "1.4 | 4.334 | 21.6", "2.2 | 5.421 | 7.57", "apart | 5.916 | –"]}, "run_times": ["r²SCAN relaxation of the crystal, in VASP (2 atoms): 491 s on 16 vCPUs (AMD EPYC).", "a search of cuts and their faces on the learned potential PET-MAD (8 atoms): 147 s on 16 vCPUs (AMD EPYC).", "r²SCAN relaxation of a slab, in VASP (8 atoms): 353 s on 16 vCPUs (AMD EPYC).", "r²SCAN trial of moments, in VASP (8 atoms): 485 s on 16 vCPUs (AMD EPYC).", "r²SCAN relaxation of a slab, from a shake, in VASP (8 atoms): 817 s on 16 vCPUs (AMD EPYC).", "a search of faces in a wider cell on the learned potential PET-MAD (32 atoms): 318 s on 16 vCPUs (AMD EPYC).", "r²SCAN relaxation of a slab, in VASP, 2 runs (32 atoms): 569 to 2,302 s each on 32 vCPUs (AMD EPYC).", "r²SCAN trial of moments, in VASP, 3 runs (32 atoms): 1,435 to 3,075 s each on 32 vCPUs (AMD EPYC).", "r²SCAN relaxation of a slab, from a shake, in VASP (32 atoms): 7,187 s on 32 vCPUs (AMD EPYC).", "a search of a guest's sites on the learned potential PET-MAD (32 atoms): 96 s on 16 vCPUs (AMD EPYC).", "r²SCAN single point of the closed cell, in VASP, 3 runs (32 atoms): 388 to 1,174 s each on 32 vCPUs (AMD EPYC, Intel Xeon).", "r²SCAN single point of a slab, in VASP, 4 runs (32 atoms): 1,122 to 3,713 s each on 32 vCPUs (AMD EPYC).", "r²SCAN single point of a partly opened cut, in VASP, 14 runs (32 atoms): 675 to 2,590 s each on 32 vCPUs (AMD EPYC, Intel Xeon).", "PBEsol relaxation of the crystal, in VASP (2 atoms): 73 s on 16 vCPUs (AMD EPYC).", "PBEsol single point of the closed cell, in VASP, 2 runs (32 atoms): 603 to 674 s each on 32 vCPUs (AMD EPYC).", "PBEsol single point of a slab, in VASP, 4 runs (32 atoms): 513 to 852 s each on 32 vCPUs (AMD EPYC).", "PBEsol single point of a partly opened cut, in VASP, 2 runs (32 atoms): 635 to 895 s each on 32 vCPUs (AMD EPYC).", "RPBE relaxation of the crystal, in VASP (2 atoms): 80 s on 16 vCPUs (AMD EPYC).", "RPBE single point of the closed cell, in VASP, 2 runs (32 atoms): 591 to 779 s each on 32 vCPUs (AMD EPYC).", "RPBE single point of a slab, in VASP, 4 runs (32 atoms): 513 to 814 s each on 32 vCPUs (AMD EPYC).", "RPBE single point of a partly opened cut, in VASP, 2 runs (32 atoms): 788 to 821 s each on 32 vCPUs (AMD EPYC).", "r²SCAN+rVV10 single point of the closed cell, in VASP, 2 runs (32 atoms): 766 to 961 s each on 32 vCPUs (AMD EPYC, Intel Xeon).", "r²SCAN+rVV10 single point of a slab, in VASP, 4 runs (32 atoms): 769 to 2,471 s each on 32 vCPUs (AMD EPYC).", "r²SCAN+rVV10 single point of a partly opened cut, in VASP, 2 runs (32 atoms): 1,150 to 1,291 s each on 32 vCPUs (Intel Xeon).", "r²SCAN relaxation of the crystal with its guest, in VASP (32 atoms): 2,068 s on 32 vCPUs (AMD EPYC)."]}